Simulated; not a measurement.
{"material": "I4/m Ti₅Te₄(110) on P6₃/mmc SrAgP(10-12)", "family": "metals on semiconductors and insulators", "design": {"substrate": "SrAgP", "film": "Ti5Te4", "fit": 1}, "method": "One abrupt interface between two stoichiometric slabs in vacuum, at 0 K, with the film strained to the substrate. Indices are on the axes of each space group's standard setting. Each crystal was relaxed beforehand in r²SCAN+rVV10 in VASP. The learned potential PET-MAD ranked its faces and endings, and with D3 chose the arrangement, and but for magnetic metals and some other magnets set the film's thinning and inner displacements and each slab's far face, which DFT holds as they are. r²SCAN+rVV10 in our DFT code (PAW, 480 eV, dipole correction) relaxed up to 6 Å on each side of the interface, and the same atoms of each slab alone, for up to three pairs of endings. The values are those of the pair with the highest work of separation less the cost of its two cuts, which is the potential's less what the bare slabs gain in DFT. Band edges are those of the unstrained bulk crystals in HSE06, plus any spin–orbit shift from r²SCAN in VASP, lined up by the atoms' potentials in each slab's middle, and followed to the interface along any field there.", "check_against_measurements": {"summary": "The barriers were compared with published measurements on 249 pairs, whatever face was measured and with a pair's two barriers related by its measured gap, and were 0.45 eV off for electrons and 0.53 for holes (root mean square), with the largest misses on wide gaps. Their differences between two substrates under one metal beat predicting none, though for electrons only narrowly without the gaps of over 5 eV, but those between two metals on one substrate didn't: they were 0.44 eV off against 0.38, though 70% of those measured at 0.2 eV or more had the right sign. The works were compared with those of 62 pairs, mostly from liquid drops on ceramics or glass and then raised by 28% (the median by which the solid metals' calculated surface energies exceed their liquids' measured surface tensions), and were 0.76 J/m² too high on average, most of all on nitrides, SiC and diamond, and their differences were worse than predicting none (1.04 against 0.54 J/m²). The dipole is unchecked. Where two metals' barriers were calculated to differ by 0.65 eV or more, the measured difference was typically a third of that, so a ranking of metals is the calculation's, and may not hold in real contacts. The 25 electron barriers that were calculated at 0.6 eV or less, with 1.5 eV or more for holes, were 0.5 eV too low on average. About a fifth of the library was added after this comparison: most of its magnets, ordered alloys and semimetals, every crystal of over 24 atoms, and those with Pr, Nd or a noble gas. Eleven electron barriers with those metals, seven of them Cr's, were then 0.77 eV off, or 0.43 without Cr on BN, which was 2.2 eV too low. Three more were stopped unfinished.", "properties": {"electron barrier": {"bar": "missed, with an error in a change of substrate of 0.63 eV, against a bar of 0.40 and 1.31 for predicting no change", "least_change_taken_as_resolved": "0.65 eV"}, "hole barrier": {"bar": "missed, with an error in a change of substrate of 0.80 eV, against a bar of 0.40 and 1.71 for predicting no change", "least_change_taken_as_resolved": "0.8 eV"}}, "failed": {"a barrier's change between two metals on one substrate": "an error of 0.44 eV, against a bar of 0.40 and 0.38 for predicting no change", "work of separation": "an error in a change of 1.04 J/m², against a bar of 0.45 and 0.54 for predicting no change"}}, "known_limit": "Against measurements of liquid metals on crystals with a gap, this method's works of separation did worse than predicting no change. They are those of ideal, clean faces, and can be many times the measured ones, above all on diamond, SiC and nitrides.", "warnings": ["Nothing tests how far the two crystals would react in time, or whether this interface could be grown. Other faces, endings or oxygen contents can give very different values."], "caution": "Some of these results are doubtful; see the notes after them.", "substrate": {"formula": "SrAgP", "space_group": "P6_3/mmc", "lattice_lengths_A": [4.394, 4.394, 8.251], "face": "(10-12)", "cells_in_the_ending": 1, "outer_planes_before_relaxing": "AgP, Sr₂ at 0.5 Å, AgP at 0.9 Å, AgP at 2.8 Å", "on_the_relaxed_bare_face": "each element's outermost atom lies at a depth of 0.0 Å for Ag, 0.1 Å for P and 0.2 Å for Sr", "hse06_gap_eV": 0.94, "r2scan_rvv10_gap_without_spin_orbit_coupling_eV": 0.6, "spin_orbit_coupling_included": true, "bare_ionisation_energy_eV": 3.3, "bare_electron_affinity_eV": 2.36}, "film": {"formula": "Ti5Te4", "space_group": "I4/m", "lattice_lengths_A": [10.152, 10.152, 3.738], "face": "(110)", "cells_in_the_ending": 1, "outer_planes_before_relaxing": "TiTe, Te at 0.8 Å, Ti at 2.0 Å, Ti at 2.4 Å", "on_the_relaxed_bare_face": "each element's outermost atom lies at a depth of 0.0 Å for Te and 0.5 Å for Ti", "note": "The lattice lengths are the unstrained crystal's, and the bare levels the strained film's.", "bare_work_function_eV": 3.66}, "fit": "4 cells of Ti₅Te₄(110) on 2 of SrAgP(10-12), with [1-13] along [1-210], in 98.6 Å² and 168 atoms; the film is strained by −3.4% and −4.8% in the plane and +3.1% along its normal", "values": {"electron_barrier_eV": 0.87, "hole_barrier_eV": 0.08, "work_of_separation_J_per_m2": 0.91, "shortest_distance_across_A": 2.44, "interface_dipole_eV": 0.44}, "standard_errors": {"electron_barrier_eV": 0.2, "hole_barrier_eV": 0.2, "interface_dipole_eV": 0.2}, "definitions": {"electron_barrier_eV": "The substrate's conduction edge less the Fermi level.", "hole_barrier_eV": "The Fermi level less the substrate's valence edge.", "work_of_separation_J_per_m2": "The energy to part the interface into two relaxed slabs, with the film still strained.", "shortest_distance_across_A": "The shortest distance between an atom of the substrate and one of the film.", "interface_dipole_eV": "How far joining raises the film's levels against the substrate's, from where a common vacuum level puts them.", "standard_errors": "Rough allowances for tied endings, a field in a slab, charge in r²SCAN's bands or a semimetal's gap on the k-mesh. They aren't statistical, and leave out the method's own error."}, "search": ["the learned potential PET-MAD, with D3's dispersion, relaxed 32 placings, and has a work of separation of 1.03 J/m² for this one", "SrAgP ends, before relaxing and in one cell of its face, in AgP, Sr₂ at 0.5 Å, AgP at 0.9 Å, AgP at 2.8 Å", "Ti₅Te₄ ends, before relaxing and in one cell of its face, in TiTe, Te at 0.8 Å, Ti at 2.0 Å, Ti at 2.4 Å"], "other_endings": [], "bonding": "shortest distance across 2.44 Å (Ti–P, the film's atom first); contacts within 1.17 times their covalent radii and 0.7 Å of both atoms' shortest: Ti–P 2.0 per nm² at 2.44–2.66 Å, Te–Ag 2.0 per nm² at 2.78–2.92 Å, Ti–Ag 3.0 per nm² at 2.93–3.17 Å, Te–Sr 3.0 per nm² at 3.19–3.66 Å, Ti–Sr 2.0 per nm² at 3.46–3.84 Å", "structure": {"cell_A": [[8.788, 0.0, 0.0], [0.0, 11.225, 0.0], [0.0, 0.0, 50.4]], "symbols": "Ag P Sr Sr Ag P Ag P Sr Sr Ag P Ag P Sr Sr Ag P Ag P Sr Sr Ag P Ag P Sr Sr Ag P Ag P Sr Sr Ag P Ag P Sr Sr Ag P Ag P Sr Sr Ag P Ag P Sr Sr Ag P Ag P Sr Sr Ag P Ag P Sr Sr Ag P Ag P Sr Sr Ag P Ag P Sr Sr Ag P Ag P Sr Sr Ag P Ag P Sr Sr Ag P Ag P Sr Sr Ag P Te Ti Te Ti Ti Ti Te Ti Te Te Ti Te Ti Ti Ti Te Ti Te Te Ti Te Ti Ti Ti Te Ti Te Te Ti Te Ti Ti Ti Te Ti Te Te Ti Te Ti Ti Ti Te Ti Te Te Ti Te Ti Ti Ti Te Ti Te Te Ti Te Ti Ti Ti Te Ti Te Te Ti Te Ti Ti Ti Te Ti Te", "substrate_atoms": 96, "positions_from_the_learned_potential_A": [[2.2, 1.33, 7.68], [4.4, 6.69, 7.7], [2.2, 4.59, 7.85], [4.39, 9.91, 8.09], [2.2, 7.66, 8.33], [0.0, 1.97, 8.33], [4.4, 3.76, 10.19], [2.2, 9.41, 10.28], [4.39, 6.97, 10.75], [2.2, 1.39, 10.81], [0.0, 10.21, 11.25], [2.2, 4.55, 11.22], [2.2, 6.31, 13.08], [4.39, 0.7, 13.08], [2.2, 9.55, 13.55], [4.39, 3.94, 13.55], [2.2, 1.56, 14.01], [0.0, 7.17, 14.01], [4.39, 8.89, 15.88], [2.2, 3.28, 15.88], [4.39, 0.91, 16.34], [2.2, 6.52, 16.34], [0.0, 4.14, 16.81], [2.2, 9.75, 16.81], [2.2, 0.25, 18.68], [4.39, 5.86, 18.68], [2.2, 3.49, 19.14], [4.39, 9.1, 19.14], [2.2, 6.72, 19.61], [0.0, 1.11, 19.61], [4.39, 2.83, 21.47], [2.2, 8.44, 21.47], [4.39, 6.07, 21.94], [2.2, 0.45, 21.94], [0.0, 9.3, 22.4], [2.2, 3.69, 22.4], [2.19, 5.4, 24.21], [4.41, 11.07, 24.27], [2.2, 8.64, 24.67], [4.4, 3.0, 24.68], [2.2, 0.56, 25.39], [8.77, 6.25, 25.14], [4.31, 7.89, 27.12], [2.05, 2.37, 27.42], [0.02, 11.14, 27.66], [2.08, 5.61, 27.33], [8.61, 3.35, 28.36], [2.21, 9.09, 27.6], [6.59, 1.33, 7.68], [0.0, 6.69, 7.7], [6.59, 4.59, 7.85], [8.79, 9.91, 8.09], [6.59, 7.66, 8.33], [4.4, 1.97, 8.33], [0.0, 3.76, 10.19], [6.59, 9.41, 10.28], [8.79, 6.97, 10.75], [6.59, 1.39, 10.81], [4.4, 10.21, 11.25], [6.59, 4.55, 11.22], [6.59, 6.31, 13.08], [8.79, 0.7, 13.08], [6.59, 9.55, 13.55], [8.79, 3.94, 13.55], [6.59, 1.56, 14.01], [4.39, 7.17, 14.01], [8.79, 8.89, 15.88], [6.59, 3.28, 15.88], [8.79, 0.91, 16.34], [6.59, 6.52, 16.34], [4.39, 4.14, 16.81], [6.59, 9.75, 16.81], [6.59, 0.25, 18.68], [8.79, 5.86, 18.68], [6.59, 3.49, 19.14], [8.79, 9.1, 19.14], [6.59, 6.72, 19.61], [4.39, 1.11, 19.61], [8.79, 2.83, 21.47], [6.59, 8.44, 21.47], [8.79, 6.07, 21.94], [6.59, 0.45, 21.94], [4.39, 9.3, 22.4], [6.59, 3.69, 22.4], [6.58, 5.36, 24.28], [0.02, 11.07, 24.24], [6.58, 8.61, 24.73], [0.02, 3.01, 24.8], [6.63, 0.63, 25.22], [4.38, 6.2, 25.2], [0.02, 7.98, 27.03], [6.64, 2.5, 26.94], [4.48, 11.05, 27.53], [6.54, 5.61, 27.49], [4.39, 2.99, 27.82], [6.55, 8.75, 27.81], [1.31, 2.04, 42.72], [6.16, 10.26, 42.22], [0.04, 10.07, 41.92], [1.95, 0.28, 40.64], [4.76, 0.2, 40.17], [7.57, 0.12, 39.8], [0.7, 1.57, 38.54], [3.32, 1.34, 37.83], [8.23, 9.6, 37.73], [2.41, 0.64, 35.32], [7.33, 8.9, 35.22], [7.75, 0.24, 34.54], [0.89, 1.68, 33.29], [5.91, 10.01, 32.89], [8.72, 9.95, 32.43], [1.81, 0.22, 31.12], [2.19, 2.72, 30.08], [7.12, 11.07, 30.44], [3.51, 10.46, 42.72], [8.35, 7.45, 42.22], [2.24, 7.27, 41.92], [4.14, 8.7, 40.64], [6.95, 8.61, 40.17], [0.97, 8.54, 39.8], [2.9, 9.99, 38.54], [5.51, 9.76, 37.83], [1.64, 6.8, 37.73], [4.61, 9.06, 35.32], [0.74, 6.1, 35.22], [1.15, 8.67, 34.51], [3.09, 10.16, 33.24], [8.08, 7.21, 32.87], [2.08, 7.13, 32.43], [4.03, 8.57, 31.15], [4.48, 11.21, 30.96], [0.51, 8.16, 30.41], [5.7, 7.65, 42.72], [1.76, 4.64, 42.22], [4.43, 4.46, 41.92], [6.34, 5.89, 40.64], [0.36, 5.81, 40.17], [3.17, 5.73, 39.8], [5.09, 7.18, 38.54], [7.71, 6.95, 37.83], [3.83, 3.99, 37.73], [6.81, 6.25, 35.32], [2.93, 3.29, 35.22], [3.34, 5.87, 34.53], [5.29, 7.27, 33.26], [1.49, 4.44, 32.83], [4.35, 4.41, 32.47], [6.26, 5.84, 31.07], [6.59, 8.44, 30.24], [2.81, 5.36, 30.4], [7.9, 4.84, 42.72], [3.96, 1.84, 42.22], [6.63, 1.66, 41.92], [8.54, 3.08, 40.64], [2.56, 3.0, 40.17], [5.37, 2.93, 39.8], [7.29, 4.37, 38.54], [1.12, 4.14, 37.83], [6.03, 1.18, 37.73], [0.22, 3.45, 35.32], [5.13, 0.48, 35.22], [5.55, 3.08, 34.56], [7.47, 4.55, 33.24], [3.66, 1.66, 32.91], [6.48, 1.54, 32.5], [8.44, 2.94, 31.22], [0.11, 5.51, 30.63], [4.92, 2.61, 30.51]], "relaxed_positions_A": [[2.2, 1.33, 7.68], [4.4, 6.69, 7.7], [2.2, 4.59, 7.85], [4.39, 9.91, 8.09], [2.2, 7.66, 8.33], [0.0, 1.97, 8.33], [4.4, 3.76, 10.19], [2.2, 9.41, 10.28], [4.39, 6.97, 10.75], [2.2, 1.39, 10.81], [0.0, 10.21, 11.25], [2.2, 4.55, 11.22], [2.2, 6.31, 13.08], [4.39, 0.7, 13.08], [2.2, 9.55, 13.55], [4.39, 3.94, 13.55], [2.2, 1.56, 14.01], [0.0, 7.17, 14.01], [4.39, 8.89, 15.88], [2.2, 3.28, 15.88], [4.39, 0.91, 16.34], [2.2, 6.52, 16.34], [0.0, 4.14, 16.81], [2.2, 9.75, 16.81], [2.2, 0.25, 18.68], [4.39, 5.86, 18.68], [2.2, 3.49, 19.14], [4.39, 9.1, 19.14], [2.2, 6.72, 19.61], [0.0, 1.11, 19.61], [4.39, 2.83, 21.47], [2.2, 8.44, 21.47], [4.39, 6.07, 21.94], [2.2, 0.45, 21.94], [0.0, 9.3, 22.4], [2.2, 3.69, 22.4], [2.19, 5.39, 24.22], [4.41, 11.06, 24.28], [2.19, 8.64, 24.67], [4.41, 2.99, 24.69], [2.21, 0.56, 25.4], [8.76, 6.24, 25.15], [4.3, 7.88, 27.11], [2.06, 2.35, 27.4], [0.03, 11.15, 27.68], [2.08, 5.62, 27.34], [8.63, 3.32, 28.34], [2.2, 9.08, 27.64], [6.59, 1.33, 7.68], [0.0, 6.69, 7.7], [6.59, 4.59, 7.85], [8.79, 9.91, 8.09], [6.59, 7.66, 8.33], [4.4, 1.97, 8.33], [0.0, 3.76, 10.19], [6.59, 9.41, 10.28], [8.79, 6.97, 10.75], [6.59, 1.39, 10.81], [4.4, 10.21, 11.25], [6.59, 4.55, 11.22], [6.59, 6.31, 13.08], [8.79, 0.7, 13.08], [6.59, 9.55, 13.55], [8.79, 3.94, 13.55], [6.59, 1.56, 14.01], [4.39, 7.17, 14.01], [8.79, 8.89, 15.88], [6.59, 3.28, 15.88], [8.79, 0.91, 16.34], [6.59, 6.52, 16.34], [4.39, 4.14, 16.81], [6.59, 9.75, 16.81], [6.59, 0.25, 18.68], [8.79, 5.86, 18.68], [6.59, 3.49, 19.14], [8.79, 9.1, 19.14], [6.59, 6.72, 19.61], [4.39, 1.11, 19.61], [8.79, 2.83, 21.47], [6.59, 8.44, 21.47], [8.79, 6.07, 21.94], [6.59, 0.45, 21.94], [4.39, 9.3, 22.4], [6.59, 3.69, 22.4], [6.57, 5.36, 24.27], [0.02, 11.06, 24.27], [6.57, 8.62, 24.73], [0.02, 3.0, 24.79], [6.63, 0.62, 25.24], [4.37, 6.19, 25.21], [0.02, 7.99, 27.01], [6.64, 2.5, 26.94], [4.47, 11.04, 27.57], [6.55, 5.58, 27.48], [4.39, 2.97, 27.84], [6.55, 8.71, 27.85], [1.33, 2.04, 42.76], [6.18, 10.26, 42.26], [0.06, 10.07, 41.96], [1.97, 0.28, 40.68], [4.78, 0.19, 40.21], [7.58, 0.12, 39.83], [0.72, 1.57, 38.58], [3.33, 1.34, 37.87], [8.25, 9.6, 37.77], [2.43, 0.64, 35.35], [7.35, 8.9, 35.26], [7.77, 0.23, 34.56], [0.9, 1.69, 33.32], [5.94, 9.98, 32.93], [8.75, 9.95, 32.43], [1.82, 0.23, 31.14], [2.16, 2.71, 30.03], [7.11, 11.07, 30.46], [3.53, 10.46, 42.76], [8.37, 7.45, 42.26], [2.25, 7.27, 41.96], [4.16, 8.7, 40.68], [6.97, 8.61, 40.21], [0.99, 8.54, 39.83], [2.92, 9.98, 38.58], [5.53, 9.76, 37.87], [1.66, 6.8, 37.77], [4.63, 9.06, 35.35], [0.75, 6.09, 35.26], [1.17, 8.67, 34.53], [3.08, 10.13, 33.25], [8.09, 7.2, 32.88], [2.11, 7.14, 32.46], [4.04, 8.53, 31.18], [4.48, 11.14, 31.02], [0.53, 8.14, 30.42], [5.72, 7.65, 42.76], [1.78, 4.64, 42.26], [4.45, 4.46, 41.96], [6.36, 5.89, 40.68], [0.38, 5.81, 40.21], [3.19, 5.73, 39.83], [5.11, 7.18, 38.58], [7.73, 6.95, 37.87], [3.85, 3.99, 37.77], [6.83, 6.25, 35.35], [2.95, 3.29, 35.26], [3.35, 5.87, 34.56], [5.31, 7.28, 33.3], [1.5, 4.42, 32.86], [4.36, 4.41, 32.51], [6.26, 5.82, 31.12], [6.59, 8.42, 30.27], [2.8, 5.35, 30.44], [7.92, 4.84, 42.76], [3.98, 1.84, 42.26], [6.65, 1.65, 41.96], [8.56, 3.08, 40.68], [2.58, 3.0, 40.21], [5.39, 2.93, 39.83], [7.31, 4.37, 38.58], [1.14, 4.14, 37.87], [6.05, 1.18, 37.77], [0.24, 3.44, 35.35], [5.15, 0.48, 35.26], [5.57, 3.07, 34.59], [7.48, 4.52, 33.27], [3.64, 1.68, 32.94], [6.53, 1.57, 32.53], [8.46, 2.94, 31.23], [0.08, 5.51, 30.62], [4.88, 2.56, 30.54]], "largest_force_eV_per_A": 0.041}, "notes_on_the_results": {"warnings": ["The Fermi level has reached r²SCAN's own valence band, whose carriers hold it back, so the barriers are less sure. The edges are read just behind the relaxed atoms."]}, "run_times": ["structure search with the learned potential PET-MAD and D3 (168 atoms): 259 s on 16 vCPUs (AMD EPYC).", "r²SCAN+rVV10 potentials and edges of a bulk crystal in our DFT code (6 atoms): 4 s on 16 vCPUs (AMD EPYC).", "HSE06 band edges of a bulk crystal in our DFT code (6 atoms): 20 s on 16 vCPUs (Intel Xeon).", "r²SCAN+rVV10 relaxation of a slab in our DFT code, 3 runs (72 to 168 atoms): 37 to 414 s each on 16 vCPUs (AMD EPYC, Intel Xeon).", "r²SCAN+rVV10 single point of a slab in our DFT code (168 atoms): 313 s on 60 vCPUs (AMD EPYC).", "r²SCAN+rVV10 single point of a slab in our DFT code, 2 runs (72 to 96 atoms): 63 to 220 s each on 16 vCPUs (AMD EPYC)."]}